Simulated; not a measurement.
{"series": "Adsorption of O2 on fluorinated SiO₂", "what_changes": "its form and face", "about": "These values are gathered from the members' own records, and the series may have further members that aren't given here. A pair of members is compared in the methods that have both. The methods disagree on it if two put it in opposite orders, each by more than any stated margin, and it's otherwise too close to tell if one is within that margin. Signs are counted likewise. A percentage is null where the mean size is within the margin. Agreement between methods doesn't show that they're right.", "quantities": [{"quantity": "adsorption energy, in eV", "methods_and_checks": ["Plane-wave PAW DFT, with one adsorbate in a periodic slab's cell. A learned potential proposed the poses, r²SCAN+rVV10 relaxed the best, and the other functionals took its lowest structure, which they relaxed again on metals and left as it was elsewhere, so another form may be lower in them. Each value is for the lowest structure found in which the adsorbate stays whole, counted from the clean slab and the free adsorbate, and is negative for binding. A member that reacted in every start, or in effect in its lowest structure, is missing. Reactions weren't searched for and no barrier was calculated, so a member with no remark on a lower product may be only metastable too. Members can also differ in their cell, as each one's coverage shows, and unlike surfaces in their slab's thickness and in how fully they're ended."], "members": [{"member": "α-quartz SiO₂(0001) with 9.7 F per nm²", "note": "0.7 per nm²; no bond to the surface; its class is unchecked against measurements", "r²SCAN+rVV10": -0.13, "rev-vdW-DF2": -0.08, "RPBE-D3": -0.08, "HSE06-D3": -0.08, "ωB97M-V": -0.11}, {"member": "α-cristobalite SiO₂(101) with 4.9 F per nm²", "note": "0.6 per nm²; no bond to the surface; its class is unchecked against measurements", "r²SCAN+rVV10": -0.15, "rev-vdW-DF2": -0.1, "RPBE-D3": -0.1, "HSE06-D3": -0.09, "ωB97M-V": -0.13}, {"member": "amorphous SiO₂ with 4.1 F per nm²", "note": "0.7 per nm²; no bond to the surface, reaching below the outermost atoms; counted from a metastable form of the clean slab; its class is unchecked against measurements", "r²SCAN+rVV10": -0.21, "rev-vdW-DF2": -0.16, "RPBE-D3": -0.12, "HSE06-D3": -0.15, "ωB97M-V": -0.2}], "agreement": {"margin": 0.05, "all methods": {"on_each_member's_sign": {"agree": 3, "disagree": 0}, "on_each_pair's_order": {"agree": 0, "disagree": 0, "too_close_to_tell": 3}}, "rev-vdW-DF2 against r²SCAN+rVV10": {"on_each_member's_sign": {"agree": 3, "disagree": 0}, "on_each_pair's_order": {"agree": 2, "disagree": 0, "too_close_to_tell": 1}, "mean_difference": 0.05, "mean_absolute_difference_as_percent_of_the_mean_size": 30.6, "mean_absolute_difference_in_changes_between_members_as_percent_of_their_mean_size": 0.0}, "RPBE-D3 against r²SCAN+rVV10": {"on_each_member's_sign": {"agree": 3, "disagree": 0}, "on_each_pair's_order": {"agree": 0, "disagree": 0, "too_close_to_tell": 3}, "mean_difference": 0.0633, "mean_absolute_difference_as_percent_of_the_mean_size": 38.8, "mean_absolute_difference_in_changes_between_members_as_percent_of_their_mean_size": 50.0}, "HSE06-D3 against r²SCAN+rVV10": {"on_each_member's_sign": {"agree": 3, "disagree": 0}, "on_each_pair's_order": {"agree": 2, "disagree": 0, "too_close_to_tell": 1}, "mean_difference": 0.0567, "mean_absolute_difference_as_percent_of_the_mean_size": 34.7, "mean_absolute_difference_in_changes_between_members_as_percent_of_their_mean_size": 12.5}, "ωB97M-V against r²SCAN+rVV10": {"on_each_member's_sign": {"agree": 3, "disagree": 0}, "on_each_pair's_order": {"agree": 2, "disagree": 0, "too_close_to_tell": 1}, "mean_difference": 0.0167, "mean_absolute_difference_as_percent_of_the_mean_size": 10.2, "mean_absolute_difference_in_changes_between_members_as_percent_of_their_mean_size": 12.5}}}]}